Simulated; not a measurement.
{"title": "Ordered monolayers of R–PO(OH)₂ (R = 1H,1H,2H,2H-perfluorodecyl) on bare NiAl(110)", "method": "Plane-wave PAW DFT in VASP 6.6.1, at 0 K with no vibrations. rev-vdW-DF2 relaxed the structures, and r²SCAN+rVV10, optB88-vdW and BEEF-vdW are single points on those. The three vdW-DFs use VASP's recommended PAW datasets at 500 eV, and r²SCAN+rVV10 harder ones at 600 eV. The single points have real-space projectors, a dipole correction and on a metal a finer mesh of k-points than the relaxations. Smearing is Gaussian, of 0.15 eV on a metal and otherwise 0.03, and energies are extrapolated to none. At each density, rigid molecules with extended chains were packed from random starts, the learned potential PET-MAD-S with D3 relaxed and varied the best of those, and DFT relaxed the lowest few. The free molecule is the lowest of up to four conformers, with its chain extended. Where a layer seemed to lie too high it had a further start, which was built from a like layer with another tail or on a like face, or came from a longer search on the potential.", "known_errors": "This kind of calculation missed our marks against measured monolayers, each of which was compared at its measured density, or else at the one with the lowest energy per molecule. For 33 layers the change of work function was off by 0.5 to 0.6 eV (69 to 87%, by the functional), mostly too negative, which is about as poor as guessing one value. Only 8 of those were measured from a clean face, and there rev-vdW-DF2 was off by 0.4 eV (56%). The tilts of 22 were off by 23° (109%), mostly too large. The thicknesses of 13 were off by 18%, and the densities of 18 by 19%, both mostly too small. The energies are unchecked. A second, harder search of 55 random layers found a packing over 0.1 eV lower for 3 of them, by up to 0.3 eV (16%). It moved their changes of work function, which depend strongly on the packing, by about 0.14 eV (12%) on average, and by up to 1.6 eV. Finer k-points moved 16 layers' energies by at most 0.02 eV (0.3% on average). The layer is a perfect crystal with at most three molecules in its cell, on a flat face. So small a cell can space the heads unevenly, which overstates a layer's crowding. A real layer has disordered chains, domains and pinholes, and may rebuild the face, as thiolates do on Cu, Ag and Au by binding adatoms. The search started from the stated form of the head, with acidic protons free to move, so another form may be lower. No barrier to forming the layer, or to its falling apart, was calculated. The energies leave out the entropy that a gas loses on binding, and any solvent, so they don't by themselves say which density forms. ", "face": {"name": "bare NiAl(110)", "made": "The slab was cut from the bulk crystal, with 4 atomic layers. The lowest 2 are held at the bulk's places. It keeps the lattice constants of r²SCAN+rVV10, and was relaxed again in each layer's own cell."}, "molecule": {"formula": "C₁₀H₆F₁₇O₃P", "smiles": "OP(=O)(O)CCC(F)(F)C(F)(F)C(F)(F)C(F)(F)C(F)(F)C(F)(F)C(F)(F)C(F)(F)F", "R": "1H,1H,2H,2H-perfluorodecyl"}, "equation": "R–PO(OH)₂ → RPO₃* + H₂", "notation": "* marks what is on the face, and a negative energy is downhill from the clean face and the gas. A tilt is from the face's normal, and the thickness runs from the clean face's highest atom to each molecule's highest, both other than H, and is averaged over the cell's molecules. The change of work function is that of the vacuum level over the face, against that under the slab.", "layers": [{"molecules_per_nm²": 3.46, "area_per_molecule_Å²": 28.9, "molecules_in_the_cell": 2, "k_points": "4×8", "energy_per_area_in_rev-vdW-DF2_eV_per_nm²": -12.0, "change_of_work_function_eV": {"rev-vdW-DF2": -0.51, "r²SCAN+rVV10": -0.62, "optB88-vdW": -0.49, "BEEF-vdW": -0.41}, "work_function_of_the_clean_slab_eV": {"rev-vdW-DF2": 4.92, "r²SCAN+rVV10": 4.87, "optB88-vdW": 4.9, "BEEF-vdW": 4.91}, "tilt_of_each_tail_degrees": [37, 33], "thickness_Å": 14.5, "gauche_bonds_within_the_cell's_tails": 0, "each_molecule's_bonds_to_the_face_Å": ["O–Al 1.81, O–Al 1.89, O–Al 1.91, O–Al 2.08", "O–Al 1.82, O–Al 1.85, O–Al 1.89, O–Ni 2.23"], "packings_relaxed_with_the_potential": 80, "DFT's_other_packings_above_it_eV_per_molecule": [0.66, 0.77], "doubts": ["Some of these results are doubtful; see the notes after them."], "notes_on_the_results": {"doubts": ["The molecules have pulled 1 Al a cell out of the face, so they may go on to etch it."]}}, {"molecules_per_nm²": 2.89, "area_per_molecule_Å²": 34.6, "molecules_in_the_cell": 1, "k_points": "6×8", "energy_per_area_in_rev-vdW-DF2_eV_per_nm²": -8.2, "change_of_work_function_eV": {"rev-vdW-DF2": 0.11, "r²SCAN+rVV10": 0.02, "optB88-vdW": 0.15, "BEEF-vdW": 0.22}, "work_function_of_the_clean_slab_eV": {"rev-vdW-DF2": 4.92, "r²SCAN+rVV10": 4.88, "optB88-vdW": 4.9, "BEEF-vdW": 4.91}, "tilt_of_each_tail_degrees": [48], "thickness_Å": 12.9, "gauche_bonds_within_the_cell's_tails": 0, "each_molecule's_bonds_to_the_face_Å": ["O–Al 1.89, O–Al 1.89, O–Al 1.92, O–Ni 2.06"], "packings_relaxed_with_the_potential": 80, "DFT's_other_packings_above_it_eV_per_molecule": [0.05, 0.09]}, {"molecules_per_nm²": 2.47, "area_per_molecule_Å²": 40.4, "molecules_in_the_cell": 2, "k_points": "4×6", "energy_per_area_in_rev-vdW-DF2_eV_per_nm²": -6.9, "work_function_of_the_clean_slab_eV": {"rev-vdW-DF2": 4.89, "r²SCAN+rVV10": 4.86, "optB88-vdW": 4.88, "BEEF-vdW": 4.89}, "tilt_of_each_tail_degrees": [57, 46], "thickness_Å": 12.1, "gauche_bonds_within_the_cell's_tails": 0, "each_molecule's_bonds_to_the_face_Å": ["O–Al 1.86, O–Al 1.91, O–Al 1.95, O–Ni 2.14", "O–Al 1.87, O–Al 1.88, O–Al 1.95, O–Ni 2.17"], "packings_relaxed_with_the_potential": 80, "DFT's_other_packings_above_it_eV_per_molecule": [0.0, 0.13]}], "between_the_densities": {"molecules_per_nm²_with_the_lowest_energy_per_molecule": {"rev-vdW-DF2": 3.46, "r²SCAN+rVV10": 3.46, "optB88-vdW": 3.46, "BEEF-vdW": 3.46}, "one_density_is_within_0.05_eV_of_the_lowest_in_every_method": true, "energy_of_each_added_molecule_eV": {"from 2.89 to 3.46 per nm²": {"rev-vdW-DF2": -6.6, "r²SCAN+rVV10": -7.3, "optB88-vdW": -7.9, "BEEF-vdW": -6.2}}, "note": "An added molecule's energy is a small difference between two layers, which magnifies their errors several times."}, "structure_of_one_layer": {"molecules_per_nm²": 3.46, "cell_Å": [[-8.572, 8.082, 0.0], [-2.857, -4.041, 0.0], [0.0, 0.0, 42.0]], "atoms_Å": ["Ni -2.86 2.02 1.00 held", "Al -4.29 4.04 1.00 held", "Ni -5.71 4.04 3.02 held", "Al -7.14 2.02 3.02 held", "Ni -8.60 1.97 5.00", "Al -7.18 4.01 5.00", "Ni -8.62 4.02 6.93", "Al -7.20 6.04 7.59", "Ni -8.57 6.06 1.00 held", "Al -1.43 0.00 1.00 held", "Ni -2.86 0.00 3.02 held", "Al -4.29 -2.02 3.02 held", "Ni -3.00 1.97 5.11", "Al -4.35 -0.11 5.18", "Ni -4.13 -2.10 6.87", "Al -4.06 2.20 7.34", "Ni -2.86 -2.02 1.00 held", "Al -4.29 0.00 1.00 held", "Ni -5.71 0.00 3.02 held", "Al -4.29 2.02 3.02 held", "Ni -5.67 2.01 5.17", "Al -4.27 4.06 5.13", "Ni -5.91 4.02 6.94", "Al -7.28 2.01 7.12", "Ni -8.57 2.02 1.00 held", "Al -10.00 4.04 1.00 held", "Ni 0.00 0.00 3.02 held", "Al -1.43 -2.02 3.02 held", "Ni -2.77 -1.98 4.92", "Al -1.42 0.07 5.02", "Ni -2.71 -0.00 6.94", "Al -3.42 -2.79 9.06", "Ni -5.71 2.02 1.00 held", "Al -7.14 4.04 1.00 held", "Ni -8.57 4.04 3.02 held", "Al -7.14 6.06 3.02 held", "Ni -8.55 6.06 5.13", "Al -10.00 4.03 5.03", "Ni -0.00 -0.10 6.95", "Al -1.52 -2.08 7.18", "O -1.61 -2.21 9.26", "P -0.42 -1.61 10.10", "O -0.63 -0.08 10.29", "O 0.91 -1.96 9.41", "C -0.42 -2.37 11.74", "C -0.50 -1.39 12.92", "C -1.86 -1.43 13.59", "F -2.08 -2.70 14.10", "F -2.87 -1.18 12.69", "C -1.98 -0.39 14.76", "F -0.84 -0.51 15.51", "F -2.02 0.85 14.19", "C -3.20 -0.54 15.72", "F -3.14 -1.77 16.30", "F -4.34 -0.45 14.97", "C -3.26 0.53 16.87", "F -3.39 1.77 16.30", "F -2.09 0.48 17.57", "C -4.44 0.33 17.89", "F -4.33 -0.91 18.45", "F -5.61 0.42 17.20", "C -4.48 1.38 19.07", "F -3.32 1.28 19.78", "F -4.58 2.63 18.53", "C -5.67 1.19 20.07", "F -5.59 -0.05 20.63", "F -6.84 1.30 19.39", "C -5.73 2.22 21.25", "F -6.81 1.93 22.00", "F -5.86 3.48 20.79", "F -4.63 2.14 22.03", "H 0.51 -2.96 11.79", "H -1.25 -3.10 11.76", "H -0.31 -0.35 12.61", "H 0.25 -1.65 13.69", "O -6.38 -0.74 8.72", "P -5.07 -0.25 9.37", "O -4.23 0.66 8.42", "O -4.23 -1.42 9.94", "C -5.48 0.86 10.73", "C -6.46 0.35 11.79", "C -6.71 1.48 12.78", "F -7.25 2.56 12.11", "F -5.51 1.89 13.32", "C -7.67 1.12 13.96", "F -8.88 0.77 13.41", "F -7.14 0.05 14.61", "C -7.93 2.27 15.00", "F -8.50 3.32 14.32", "F -6.73 2.67 15.51", "C -8.88 1.90 16.20", "F -8.34 0.85 16.87", "F -10.09 1.53 15.69", "C -9.11 3.08 17.22", "F -9.64 4.13 16.54", "F -7.90 3.43 17.74", "C -10.08 2.73 18.42", "F -11.30 2.39 17.91", "F -9.57 1.68 19.11", "C -10.30 3.91 19.43", "F -10.82 4.98 18.76", "F -9.10 4.26 19.97", "C -11.27 3.61 20.62", "F -11.35 4.72 21.38", "F -10.80 2.60 21.38", "F -12.50 3.29 20.18", "H -5.89 1.77 10.24", "H -4.51 1.14 11.18", "H -6.05 -0.52 12.34", "H -7.42 0.06 11.34"]}, "run_times": ["rev-vdW-DF2 relaxation of a molecule in VASP, with the learned potential PET-MAD-S choosing the steps, 3 runs (37 atoms): 749 to 2,086 s each on 32 vCPUs (AMD EPYC).", "single points of a molecule in VASP, in rev-vdW-DF2, optB88-vdW, BEEF-vdW (37 atoms): 1,159 s on 32 vCPUs (AMD EPYC).", "single points of a molecule in VASP, in r²SCAN+rVV10 (37 atoms): 684 s on 32 vCPUs (AMD EPYC).", "rev-vdW-DF2 relaxation of a molecule in VASP, with the learned potential PET-MAD-S choosing the steps (2 atoms): 160 s on 8 vCPUs (AMD EPYC).", "single points of a molecule in VASP, in rev-vdW-DF2, optB88-vdW, BEEF-vdW (2 atoms): 206 s on 8 vCPUs (AMD EPYC).", "single points of a molecule in VASP, in r²SCAN+rVV10 (2 atoms): 183 s on 8 vCPUs (AMD EPYC).", "search over packings with the learned potential PET-MAD-S and D3, 3 runs (110 to 126 atoms): 436 to 548 s each on 32 vCPUs (Intel Xeon).", "rev-vdW-DF2 relaxation in VASP, with the learned potential PET-MAD-S choosing the steps, 14 runs (56 to 126 atoms): 1,416 to 16,567 s each on 32 vCPUs (AMD EPYC, Intel Xeon).", "rev-vdW-DF2 relaxation in VASP, with the learned potential PET-MAD-S choosing the steps, 5 runs (24 to 40 atoms): 884 to 1,578 s each on 16 vCPUs (AMD EPYC, Intel Xeon).", "single points in VASP, in rev-vdW-DF2, optB88-vdW, BEEF-vdW, 6 runs (56 to 126 atoms): 1,170 to 8,180 s each on 32 vCPUs (AMD EPYC, Intel Xeon).", "single points in VASP, in r²SCAN+rVV10, 6 runs (24 to 126 atoms): 3,858 to 24,787 s each on 32 vCPUs (AMD EPYC).", "single points in VASP, in rev-vdW-DF2, with spin, 3 runs (59 to 126 atoms): 904 to 2,640 s each on 32 vCPUs (AMD EPYC).", "single points in VASP, in rev-vdW-DF2, optB88-vdW, BEEF-vdW, 2 runs (24 to 40 atoms): 2,245 to 2,789 s each on 16 vCPUs (AMD EPYC).", "search over packings with the learned potential PET-MAD-S and D3 (59 atoms): 271 s on 16 vCPUs (Intel Xeon)."]}